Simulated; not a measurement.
{"property": "energy of slip along a plane", "host": "Pd", "host_structure": "fcc", "slip": "slip by 1/6[1 1 -2] on (1 1 1)", "series": ["The slip by 1/6[1 1 -2] on (1 1 1) in fcc crystals", "Slip in fcc Pd"], "definition": "It's the generalised stacking-fault energy: the excess over the perfect crystal, for each unit of area, as the crystal above a plane slips on that below. Its highest value is the unstable fault energy, and isn't a dislocation's Peierls barrier. On the straight path the atoms and the cell relax only along the normal. No atom relaxes along the vector, and the plane keeps its smallest cell, so a lower route may exist.", "method": "r²SCAN, with plane waves and PAW, in a leaning periodic cell of 10 atoms with no vacuum, and one slip plane in its 23 Å. The learned potential PET-MAD mapped 77 shifts, up to 0.6 Å to either side of the straight path. It found no route over 4% lower, and r²SCAN's top fell by under 2% when it was shaken and freed sideways. The plane waves faded out smoothly about a cutoff of 390 eV, with Gaussian smearing of 0.2 eV, and energies are taken to zero width. It was relaxed on 17×17×2 (generalised) k-points, and its energy is on 31×31×4 (generalised). r²SCAN gives the perfect crystal a moment of up to 0.39 μB an atom, though it isn't a magnet, so every run was without spin. PBEsol, RPBE and LDA repeated the highest points and the end as single points on r²SCAN's structures, at 360, 360 and 360 eV. The structures were scaled by 0.992 for PBEsol, 1.018 for RPBE and 0.982 for LDA, which brings the pure host to that functional's own volume. There is no spin–orbit coupling, and no vibration or temperature. Neighbours are listed out to 3.37 Å, or to 1.22 times the nearest one's distance if that is more.", "known_errors": "The energy of slip hasn't been checked against measurements. Cells half as long again moved six curves' tops by 0.3% on average. A search on a wider grid, with about four times the points, found no lower unbroken path for any of 20 curves drawn at random.", "geometry_r2SCAN": {"vector_in_the_printed_cells_ang": [1.382, 0.798, 0.0], "its_length_ang": 1.596, "gap_between_the_atomic_planes_ang": 2.257}, "straight_path": {"highest_energy_mJ_per_m2": {"r2SCAN": 229, "PBEsol": 254, "RPBE": 195, "LDA": 271}, "agreement": "The methods agree on the sign. They span 76, or 32% of their mean size.", "its_share_of_the_vector": 0.6, "steepest_slope_r2SCAN_GPa": 3.76, "curve_r2SCAN": {"share_of_the_vector": [0.1, 0.2, 0.3, 0.4, 0.5, 0.6, 0.7, 0.8, 0.9, 1.0], "energy_mJ_per_m2": [23.5, 75.7, 135, 185, 218, 229, 220, 198, 173, 161], "restoring_stress_GPa": [2.67, 3.74, 3.56, 2.62, 1.3, -0.07, -1.21, -1.8, -1.48, 0.0], "expansion_along_the_normal_ang": [0.0, 0.02, 0.04, 0.06, 0.07, 0.07, 0.06, 0.05, 0.04, 0.03], "shortest_distance_across_the_plane_ang": ["Pd–Pd 2.73", "Pd–Pd 2.71", "Pd–Pd 2.70", "Pd–Pd 2.70", "Pd–Pd 2.70", "Pd–Pd 2.71", "Pd–Pd 2.71", "Pd–Pd 2.73", "Pd–Pd 2.75", "Pd–Pd 2.78"]}, "at_the_highest_point_r2SCAN": {"on_the_coarser_mesh_mJ_per_m2": 224, "nearest_inequivalent_atoms": [{"element": "Pd", "height_ang": -3.43, "neighbours_ang": "9 Pd at 2.764, 3 Pd at 2.771", "bader_charge_e": 0.0}, {"element": "Pd", "height_ang": -1.16, "neighbours_ang": "2 Pd at 2.706, 6 Pd at 2.765, 3 Pd at 2.771, 1 Pd at 3.222", "bader_charge_e": 0.0}], "cell_ang": [[2.765, 0.0, 0.0], [1.382, 2.394, 0.0], [-0.553, 1.277, 22.646]], "atoms_ang": ["Pd 1.382 0.798 1.092", "Pd 2.765 1.596 3.349", "Pd 1.382 2.394 5.605", "Pd 1.382 0.798 7.861", "Pd 2.765 1.596 10.126", "Pd 2.212 2.873 12.447", "Pd 2.212 1.277 14.712", "Pd 0.829 2.075 16.968", "Pd 2.212 2.873 19.225", "Pd 2.212 1.277 21.481"]}}, "energy_at_the_straight_path's_end_mJ_per_m2": {"r2SCAN": 161, "PBEsol": 165, "RPBE": 128, "LDA": 181}, "perfect_crystal_r2SCAN": {"space_group": "Fm-3m (225)", "unstrained_cell_to_which_the_indices_refer": {"a_ang": 3.91, "b_ang": 3.91, "c_ang": 3.91, "alpha": 90.0, "beta": 90.0, "gamma": 90.0}, "bulk_modulus_at_fixed_shape_and_sites_GPa": 184, "atoms": [{"element": "Pd", "neighbours_ang": "12 Pd at 2.765", "bader_charge_e": 0.0}]}, "run_times": ["r²SCAN relaxation of the perfect crystal, in the DFT code (1 atoms): 13 s on 8 vCPUs (AMD EPYC).", "a search of paths of slip on the learned potential PET-MAD (6 atoms): 13 s on 16 vCPUs (AMD EPYC).", "r²SCAN single points of the perfect crystal, in the DFT code (10 atoms): 219 s on 8 vCPUs (Intel Xeon).", "r²SCAN relaxations and single points along a slip, in the DFT code, 2 runs (10 atoms): 302 to 1,208 s each on 16 vCPUs (Intel Xeon).", "PBEsol search for the perfect crystal's volume, in the DFT code (1 atoms): 3 s on 8 vCPUs (AMD EPYC).", "PBEsol single points on r²SCAN's structures, in the DFT code (10 atoms): 120 s on 16 vCPUs (Intel Xeon).", "RPBE search for the perfect crystal's volume, in the DFT code (1 atoms): 6 s on 8 vCPUs (AMD EPYC).", "RPBE single points on r²SCAN's structures, in the DFT code (10 atoms): 85 s on 16 vCPUs (Intel Xeon).", "LDA search for the perfect crystal's volume, in the DFT code (1 atoms): 5 s on 8 vCPUs (AMD EPYC).", "LDA single points on r²SCAN's structures, in the DFT code (10 atoms): 79 s on 16 vCPUs (Intel Xeon)."]}